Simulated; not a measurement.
{"formula": "Ra2GdTaO6", "space_group": "Fm-3m", "property": "magnetic ground state among collinear orders", "method": {"name": "r²SCAN", "program": "dft", "known_error": "On compounds whose moments are Gd's in our tests, it told rightly whether a magnet has a net moment or is an antiferromagnet in 74 of 88, and gave a net moment to 14 of the 68 antiferromagnets."}, "notes": ["The moments are spins alone, and a site's is that within a sphere whose radius is about 0.4 of its atom's shortest bond.", "The values with spin–orbit coupling rest on a further run, with no atom moved and the spins started along c. All the others leave it out.", "Nearly all the compounds of Ra from which the hull is built are copies of like elements' compounds, so a missing competing phase is likelier than usual.", "In a wide-gap oxide of Ti, V, Nb, Ta, Mo or W, the gap in r²SCAN is typically 0 to 15% below the measured edge of absorption, by our tests.", "With spin–orbit coupling a gap in r²SCAN is usually too narrow, so it needn't be nearer the real one than the gap without."], "caution": "Some of these results are doubtful; see the notes after them.", "values": {"magnetic_order": "ferromagnetic", "kind_of_order_is_decided_in_this_method": false, "net_moment_μB_per_formula_unit": 7.0, "magnetisation_T": 0.51, "site_moments_μB": {"Gd": 6.85}, "with_spin_orbit": {"sizes_of_spin_moments_μB": {"Gd": 6.81}, "net_spin_moment_μB_per_formula_unit": 6.97}, "without_it_on_the_same_k_points": {"sizes_of_spin_moments_μB": {"Gd": 6.85}, "net_spin_moment_μB_per_formula_unit": 7.0}, "list_of_orders": [{"order": "parallel spins", "energy_meV_per_magnetic_atom": 0}, {"order": "spins opposed in 2/3 of the Gd–Gd pairs at 6.08 Å", "energy_meV_per_magnetic_atom": 0.1}, {"order": "spins opposed in half of the Gd–Gd pairs at 6.08 Å", "energy_meV_per_magnetic_atom": 0.1}]}, "structure": {"cell": {"a": 8.595}, "sites": [["Ra", "8c", 0.25, 0.25, 0.25], ["Gd", "4a", 0, 0, 0], ["Ta", "4b", 0.5, 0.5, 0.5], ["O", "24e", 0.2669, 0, 0]], "relaxed_in": "r²SCAN", "starting_structure": "a guess, made by putting other elements into another crystal's structure, with its cell estimated from like compounds, by learned potentials and a fit to DFT's volumes"}, "ground_state": {"method": "r²SCAN", "program": "dft", "energy_above_hull_meV_per_atom": 0}, "notes_on_the_results": {"notes": ["By their coarse meshes of k-points, the list's energies can be several meV off.", "The lowest orders that were compared lie within 1 meV per magnetic atom of each other, so in this method the crystal would order only below about 10 K, if at all, unless other pairs of spins couple more strongly.", "The crystal's relaxation began in space group C2/m with 10 atoms in the primitive cell, and ended within 0.03 Å of the higher symmetry of space group Fm-3m.", "The magnetic order is undecided, since the lowest states are too close to rank with confidence. One of them has opposed spins and no net moment, and the values are for another.", "This is the lowest state found from three collinear starts. The list's distances and energies, per Gd, are from rougher runs with fewer k-points, on the structure relaxed from parallel spins. With the two compared states relaxed and with the full k-points, the best other state lies 0.1 meV per Gd higher. The gap depends on the order: in r²SCAN and on the same k-points, another state, with opposed spins and no net moment, has a gap that is 0.09 eV wider. In the rougher runs, an opposed order at +0.1 meV per Gd has a gap in r²SCAN that is 0.21 eV wider than parallel spins'."]}}